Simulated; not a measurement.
{"formula": "Ra2In2O5", "space_group": "Ima2", "property": "band gap", "method": {"name": "HSE06, without phonons or spin–orbit coupling, but for the values that name the coupling", "program": "dft", "known_error": "In our tests on 31 oxides and halides of Zn, Cd, Ga, In, Ge, Sn or Sb, HSE06's gap was nearly always narrower than the measured one, by 0.55 eV on average."}, "notes": ["The change that spin–orbit coupling makes to the gap is from HSE06 made self-consistent with it.", "Coordinates of k are in the reciprocal axes of the conventional cell.", "The remaining notes are on the crystal's structure and ground state.", "Nearly all the compounds of Ra from which the hull is built are copies of like elements' compounds, so a missing competing phase is likelier than usual."], "structure": {"cell": {"a": 16.945, "b": 6.203, "c": 6.092}, "sites": [["Ra", "8c", 0.1112, 0.0101, 0], ["In", "4a", 0, 0, 0.4961], ["In", "4b", 0.25, 0.5599, 0.0163], ["O", "4b", 0.25, 0.6521, 0.3433], ["O", "8c", 0.0064, 0.7459, 0.2497], ["O", "8c", 0.1366, 0.0491, 0.4784]], "relaxed_in": "r²SCAN", "starting_structure": "a guess, made by putting other elements into another crystal's structure, with its cell estimated from like compounds, by learned potentials and a fit to DFT's volumes"}, "values": {"band_gap_eV": 1.89, "gap_type": "direct", "valence_top_at": "Γ", "conduction_bottom_at": "Γ", "least_direct_gap_eV": 1.89, "band_gap_with_spin_orbit_eV": 1.9, "least_direct_gap_with_spin_orbit_eV": 1.9}, "ground_state": {"method": "r²SCAN", "program": "dft", "energy_above_hull_meV_per_atom": 10, "band_gap_eV": 1.16, "band_gap_with_spin_orbit_eV": 1.17, "magnetic_order": "none"}, "notes_on_the_results": {"notes": ["The valence bands are as high at the zone-boundary point k = (1, 0, 0), to within 0.01 eV."]}, "run_times": {"this_property": ["HSE06 single point with band energies, 2 runs (18 atoms): 20 s (15 k-points, bands at 1 k-point) and 45 s (32 k-points, bands at 3 k-points) on 32 vCPUs (Intel Xeon).", "HSE06+SOC single point with band energies (18 atoms, 15 k-points, bands at 1 k-point): 12 min on 32 vCPUs (Intel Xeon).", "Together these used 7.0 vCPU-hours."]}}